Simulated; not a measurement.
{"film": "amorphous InGaZnO₄ (cooled at 270 K/ps)", "defect": "an added O₂ molecule", "series": "O₂ molecules in amorphous InGaZnO₄ (cooled at 270 K/ps), from site to site", "method": "Plane-wave PAW DFT in our DFT code, at the one k-point (¼, ¼, ¼) and at the film's own fixed lattice. r²SCAN found the structures, with the middle of a smooth cutoff at 330 eV in the searches and then at 540 eV. HSE06, DD-PBE0 and HISS are single points at those structures, at 510 eV. DD-PBE0 has 1/ε∞ = 0.279 of exact exchange, by the film's calculated ε∞, and HISS is a double range-separated hybrid. An even number of electrons was relaxed without spin, and then tested for a lower magnetic state in r²SCAN, but not in the hybrids. \"HSE06, relaxed\" is no single point, but has each structure converged again in HSE06. At each charge DFT relaxed starting structures about the site. Where a first round of those gave a form of the wanted sort, with an even number of electrons, a learned potential proposed more. The lowest form of that sort was taken, which needn't be the lowest in the cell. Where hops were searched, it then settled, step by step, into any lower minimum that it reaches with its charge kept, either over less than 0.2 eV or, if that minimum is no hop away, by a way no higher than its lowest hop. The film wasn't annealed about it. The two added O stay bonded: as a molecule at 0, a superoxide at −1 and a peroxide at −2. Unlike other even forms, the molecule was relaxed with spin, as a triplet, and has to keep at least 1.4 of its spin of 2 on its own atoms. Two separate added O may lie lower, and so may the charge −4, as two oxide ions. The first starts lay within about 3.5 Å of the chosen O, and were followed wherever they relaxed to. No dispersion correction was added, which would lower a molecule's energy in the film. Its turning and rattling are treated as harmonic vibrations, which is crude in a wide void. A hop moves the defect by over 1.5 Å, or changes which anions are bonded to each other. It keeps its charge all the way, and in r²SCAN has a barrier back of at least 0.15 eV. Ways on which the charge leaves for a band weren't aimed at, and don't count. A hop may only cross the void that it's in, and leaving that can take several times as much, so the lowest doesn't show how mobile it is. It starts beside its cell's widest void, so the barriers to leaving that are probably higher than those between narrower places. Only the triplet's moves to other voids were aimed at, and at most sites only to those in which the molecule has at least 1.6 of its spin. That shuts out narrow voids, and any where it shares its spin with the film's O. A way counts if it keeps 1.4 at every minimum, though it may have less at a saddle. Splitting, or bonding to the film's O as a singlet, may be easier. A hop's barrier is r²SCAN's highest saddle over the start, with no zero-point energy or correction for images. Where it has several, those within 0.1 eV of that one were tested too, and some lower ones, as where its prefactor is large. Its rate adds the waiting time over any of them that lengthens the wait by a quarter or more in some method. An untested one may still be the slowest. A rate is along that one way, and counts no time in any minimum but the start. A hop's end may fall further. A single hop may be undone, so these aren't the activation energies of diffusion. Climbing-image nudged elastic bands (NEBs) ran towards the likeliest neighbouring minima. A saddle was sought at each hump, and any that converged was relaxed down both sides, until saddles, or NEBs with no hump, joined the two ends, or a few rounds had run. The lowest hops found are given, with each sort of end in turn. Rates are from harmonic transition-state theory with quantum modes and no thermal expansion, times Skodje and Truhlar's tunnelling factor for a parabolic barrier. A prefactor is one saddle's rate divided by exp(−barrier/kT), so it includes the zero-point energy, which the barrier leaves out. Every method's rate has r²SCAN's prefactor, in which any other mode within 15 cm⁻¹ of zero counts as 15. The modes are the whole cell's, at the lower cutoff. Structures and charges are r²SCAN's. A way that was still unjoined after a few rounds of NEBs was dropped, unless those put it under every joined hop, in which case more were run. In, Ga and Zn count as bonded to O, F or N within 2.65, 2.35 and 2.5 Å, and to Cl within 0.35 more. Two anions are bonded within 2.1 Å, or 2.3 with Cl. A metal's count of O leaves out an added O₂. Its bond to O is broken or made if it passes that length by 0.15 Å on both sides.", "film's_making": "The film is modelled by 8 cubic, periodic and stoichiometric cells of 168 atoms, with no surface and no hydrogen of their own. A learned potential cooled each from a melt, at 270 K/ps from 1,900 to 700 K, at no pressure. r²SCAN relaxed the cells to zero pressure, though a cube keeps a shear stress of about 1 GPa, and aged them: it put a vacancy (neutral, and +2) or a proton at each O, or a hydride beside each metal atom, relaxed, undid that and relaxed again, and kept any form that was over 0.04 eV lower with no O–O or metal–metal bond. A wider search can still find lower ones. A sputtered or ALD film isn't made so, and its structure may differ.", "known_errors": "At 14 sites of seven such defects in two compositions, r²SCAN's search was repeated with about twice the starts and paths. Two, of F and Cl in an O's place, found lower starts and hadn't ended. Of the others' 14 lowest barriers, eight stayed within 0.05 eV, and six fell, by 3 to 23%, so a lower hop is often missed. Converged again in cells four times as large, in r²SCAN at the lower cutoff, 13 barriers moved by 0.06 eV (root mean square; 4% of their mean), and one of them by about 20%. Another, which moves 26 atoms, didn't converge there. At the same structures, 94 r²SCAN barriers, none of them O₂'s, differed in VASP by 0.05 eV (root mean square; 4% of their mean), and the oxide ion's by 9%. Against the RPA at the same structures, 131 barriers of F, Cl, N₂ and the oxide ion differed by 8% in r²SCAN, 4% in HSE06, 5% in DD-PBE0 and 14% in HISS (root mean squares, over their mean of 1.3 eV). These defects' prefactors weren't tested, and nor was the harmonic approximation.", "lab_check": "We know of no measured barrier or rate that is surely this defect's, so these values are unchecked.", "cell": {"atoms": "In24 Ga24 Zn24 O96", "side_Å": 12.96, "film's_density_g/cm³": 5.75}, "site": "cell 8, site 150, an O that was chosen beside its cell's widest void", "charges": [{"charge": "0", "start": {"it_is": "a triplet O₂ molecule", "bonds": ["O–O at 1.219 Å"], "its_anions": [{"atom": "O", "its_metals_(and_how_many_O_each_has)": "none", "Bader_charge_e": -0.03, "spin": 0.93}, {"atom": "O", "its_metals_(and_how_many_O_each_has)": "none", "Bader_charge_e": -0.12, "spin": 0.86}]}, "other_charges'_lowest_forms,_with_electrons_at_the_conduction_edge": {"−1": {"away_Å": 0.4, "over_this_start,_with_that_move_but_no_barrier_eV": {"r²SCAN": -0.75, "HSE06": -1.0, "DD-PBE0": -1.42, "HISS": -1.48, "HSE06, relaxed": -1.02}}, "−2": {"away_Å": 1.6, "over_this_start,_with_that_move_but_no_barrier_eV": {"r²SCAN": -0.93, "HSE06": -1.28, "DD-PBE0": -2.1, "HISS": -2.07, "HSE06, relaxed": -1.34}}}, "search": "12 relaxations at neighbouring places, 11 NEBs and 8 saddles, some of which may be the same", "hops": [{"hop": "O₂ moves to another place", "its_move_Å": 4.13, "saddles_on_the_way": 1, "film's_change": {"furthest_move": "O by 4.27 Å", "move_over_0.5_Å": "5 O and 1 In", "bonds_broken": "1 In–O"}, "saddle": {"its_unstable_mode_moves_most": "O", "bonds": ["O–O at 1.219 Å"], "its_anions": [{"atom": "O", "its_metals_(and_how_many_O_each_has)": "Zn at 2.37 Å (4 O)", "Bader_charge_e": -0.1, "spin": 0.87}, {"atom": "O", "its_metals_(and_how_many_O_each_has)": "none", "Bader_charge_e": -0.02, "spin": 0.96}], "moving_O's_metals": "Zn at 2.37 Å (4 O)", "atoms_within_3.5_Å_of_the_moving_O_xyz": "O 0.00 0.00 0.00; O 0.13 -1.21 0.07; Zn 2.33 -0.03 -0.44; O -2.39 0.71 0.97; Zn -1.88 -0.98 1.77; O 1.95 1.90 -0.73; O 1.80 -1.01 -2.00; O -1.72 -0.71 -2.22; O 2.49 -0.67 1.34; O -0.36 -1.19 2.89; O -1.96 -2.43 0.40; O -0.17 2.92 1.20; Ga -1.89 2.43 0.74; Zn -2.10 1.16 -2.35; In 1.44 -0.17 3.09; In 0.11 -1.09 -3.27", "imaginary_wavenumber_cm⁻¹": 65}, "end": {"it_is": "a triplet O₂ molecule", "bonds": ["O–O at 1.214 Å"], "its_anions": [{"atom": "O", "its_metals_(and_how_many_O_each_has)": "none", "Bader_charge_e": -0.04, "spin": 0.94}, {"atom": "O", "its_metals_(and_how_many_O_each_has)": "Zn at 2.34 Å (4 O), Zn at 2.46 Å (4 O)", "Bader_charge_e": -0.11, "spin": 0.83}]}, "end_over_the_start_eV": {"r²SCAN": 0.3, "HSE06": 0.32, "DD-PBE0": 0.31, "HISS": 0.26, "HSE06, relaxed": 0.31}, "barrier_eV": {"r²SCAN": 0.47, "HSE06": 0.43, "DD-PBE0": 0.41, "HISS": 0.36, "HSE06, relaxed": 0.44}, "barrier's_range_across_methods": {"eV": 0.11, "percent_of_their_mean": 26}, "zero-point_change_eV": 0.01, "rates": {"100 °C": {"prefactor_THz": 0.72, "log10_of_the_rate_per_second": {"r²SCAN": 5.5, "HSE06": 6.0, "DD-PBE0": 6.3, "HISS": 7.0, "HSE06, relaxed": 6.0}, "range_in_decades": 1.5}, "250 °C": {"prefactor_THz": 0.75, "log10_of_the_rate_per_second": {"r²SCAN": 7.4, "HSE06": 7.7, "DD-PBE0": 7.9, "HISS": 8.4, "HSE06, relaxed": 7.7}, "range_in_decades": 1.1}, "400 °C": {"prefactor_THz": 0.77, "log10_of_the_rate_per_second": {"r²SCAN": 8.4, "HSE06": 8.7, "DD-PBE0": 8.8, "HISS": 9.2, "HSE06, relaxed": 8.6}, "range_in_decades": 0.8}}}], "barriers_of_the_other_hops_that_were_found,_in_r²SCAN_at_the_lower_cutoff_eV": [1.45, 1.56], "notes": ["In r²SCAN, HSE06, DD-PBE0, HISS and relaxed HSE06, another charge's lowest form lies under the top of every hop that was found, so it may sooner change its charge in a film that has free electrons. Doing so in place may take more."]}], "note_on_the_runs": "A run of rough relaxations has up to four, with the time of all and the steps of the longest.", "run_times": ["rough r²SCAN relaxations of a search, in our DFT code, 3 runs (170 atoms): 849 to 2,083 s each on 8 vCPUs (AMD EPYC, Intel Xeon).", "rough r²SCAN bands, with their saddles and descents, in our DFT code, 11 runs (170 atoms): 979 to 10,672 s each on 8 vCPUs (AMD EPYC, Intel Xeon).", "r²SCAN saddle search and single point, in our DFT code (170 atoms): 1,319 s on 16 vCPUs (Intel Xeon).", "single points in HSE06, DD-PBE0, HISS, with the search for lower states, in our DFT code, 2 runs (170 atoms): 232 to 244 s each on one H100.", "HSE06 saddle search and single point, in our DFT code (170 atoms): 141 s on one H100.", "r²SCAN relaxation and single point, in our DFT code (170 atoms): 1,037 s on 16 vCPUs (Intel Xeon).", "HSE06 relaxation and single point, in our DFT code (170 atoms): 105 s on one H100.", "the whole cell's rough r²SCAN force constants, by finite differences, in our DFT code, 2 runs (170 atoms): 336 to 342 s each on one H100."]}